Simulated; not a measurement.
{"title": "Ordered monolayers of R–COOH (R = pentafluorophenyl) on bare Cu(100)", "method": "Plane-wave PAW DFT in VASP 6.6.1, at 0 K with no vibrations. rev-vdW-DF2 relaxed the structures, and r²SCAN+rVV10, optB88-vdW and BEEF-vdW are single points on those. The three vdW-DFs use VASP's recommended PAW datasets at 500 eV, and r²SCAN+rVV10 harder ones at 600 eV. The single points have real-space projectors, a dipole correction and on a metal a finer mesh of k-points than the relaxations. Smearing is Gaussian, of 0.15 eV on a metal and otherwise 0.03, and energies are extrapolated to none. At each density, rigid molecules with extended chains were packed from random starts, the learned potential PET-MAD-S with D3 relaxed and varied the best of those, and DFT relaxed the lowest few. The free molecule is the lowest of up to four conformers, with its chain extended.", "known_errors": "This kind of calculation missed our marks against measured monolayers, each of which was compared at its measured density, or else at the one with the lowest energy per molecule. For 33 layers the change of work function was off by 0.5 to 0.6 eV (69 to 87%, by the functional), mostly too negative, which is about as poor as guessing one value. Only 8 of those were measured from a clean face, and there rev-vdW-DF2 was off by 0.4 eV (56%). The tilts of 22 were off by 23° (109%), mostly too large. The thicknesses of 13 were off by 18%, and the densities of 18 by 19%, both mostly too small. The energies are unchecked. A second, harder search of 55 random layers found a packing over 0.1 eV lower for 3 of them, by up to 0.3 eV (16%). It moved their changes of work function, which depend strongly on the packing, by about 0.14 eV (12%) on average, and by up to 1.6 eV. Finer k-points moved 16 layers' energies by at most 0.02 eV (0.3% on average). The layer is a perfect crystal with at most three molecules in its cell, on a flat face. So small a cell can space the heads unevenly, which overstates a layer's crowding. A real layer has disordered chains, domains and pinholes, and may rebuild the face, as thiolates do on Cu, Ag and Au by binding adatoms. The search started from the stated form of the head, with acidic protons free to move, so another form may be lower. No barrier to forming the layer, or to its falling apart, was calculated. The energies leave out the entropy that a gas loses on binding, and any solvent, so they don't by themselves say which density forms. ", "face": {"name": "bare Cu(100)", "made": "The slab was cut from the bulk crystal, with 4 atomic layers. The lowest 2 are held at the bulk's places. It keeps the lattice constants of r²SCAN+rVV10, and was relaxed again in each layer's own cell."}, "molecule": {"formula": "C₇HF₅O₂", "smiles": "OC(=O)c1c(F)c(F)c(F)c(F)c1F", "R": "pentafluorophenyl"}, "equation": "R–COOH → RCOO* + ½ H₂", "notation": "* marks what is on the face, and a negative energy is downhill from the clean face and the gas. A tilt is from the face's normal, and the thickness runs from the clean face's highest atom to each molecule's highest, both other than H, and is averaged over the cell's molecules. The change of work function is that of the vacuum level over the face, against that under the slab.", "layers": [{"molecules_per_nm²": 3.94, "area_per_molecule_Å²": 25.4, "molecules_in_the_cell": 2, "k_points": "5×7", "energy_of_the_equation_per_molecule_eV": {"rev-vdW-DF2": -1.38, "r²SCAN+rVV10": -1.74, "optB88-vdW": -1.7, "BEEF-vdW": -1.16}, "energy_per_area_in_rev-vdW-DF2_eV_per_nm²": -5.5, "change_of_work_function_eV": {"rev-vdW-DF2": 0.57, "r²SCAN+rVV10": 0.51, "optB88-vdW": 0.64, "BEEF-vdW": 0.77}, "work_function_of_the_clean_slab_eV": {"rev-vdW-DF2": 4.82, "r²SCAN+rVV10": 4.66, "optB88-vdW": 4.83, "BEEF-vdW": 4.74}, "tilt_of_each_tail_degrees": [8, 14], "thickness_Å": 8.0, "each_molecule's_bonds_to_the_face_Å": ["O–Cu 1.98, O–Cu 2.06, O–Cu 2.19", "O–Cu 1.98, O–Cu 2.00"], "packings_relaxed_with_the_potential": 78, "DFT's_other_packings_above_it_eV_per_molecule": [0.01, 0.01]}, {"molecules_per_nm²": 3.16, "area_per_molecule_Å²": 31.7, "molecules_in_the_cell": 2, "k_points": "4×7", "energy_of_the_equation_per_molecule_eV": {"rev-vdW-DF2": -1.37, "r²SCAN+rVV10": -1.74, "optB88-vdW": -1.68, "BEEF-vdW": -1.07}, "energy_per_area_in_rev-vdW-DF2_eV_per_nm²": -4.3, "change_of_work_function_eV": {"rev-vdW-DF2": 0.13, "r²SCAN+rVV10": 0.08, "optB88-vdW": 0.17, "BEEF-vdW": 0.29}, "work_function_of_the_clean_slab_eV": {"rev-vdW-DF2": 4.8, "r²SCAN+rVV10": 4.65, "optB88-vdW": 4.82, "BEEF-vdW": 4.73}, "tilt_of_each_tail_degrees": [43, 43], "thickness_Å": 6.5, "each_molecule's_bonds_to_the_face_Å": ["O–Cu 2.03, O–Cu 2.05, O–Cu 2.15", "O–Cu 2.03, O–Cu 2.04, O–Cu 2.15"], "packings_relaxed_with_the_potential": 78, "DFT's_other_packings_above_it_eV_per_molecule": [0.0, 0.09]}, {"molecules_per_nm²": 2.63, "area_per_molecule_Å²": 38.0, "molecules_in_the_cell": 1, "k_points": "6×8", "energy_of_the_equation_per_molecule_eV": {"rev-vdW-DF2": -1.34, "r²SCAN+rVV10": -1.73, "optB88-vdW": -1.64, "BEEF-vdW": -1.04}, "energy_per_area_in_rev-vdW-DF2_eV_per_nm²": -3.5, "change_of_work_function_eV": {"rev-vdW-DF2": 0.06, "r²SCAN+rVV10": 0.01, "optB88-vdW": 0.09, "BEEF-vdW": 0.2}, "work_function_of_the_clean_slab_eV": {"rev-vdW-DF2": 4.81, "r²SCAN+rVV10": 4.67, "optB88-vdW": 4.83, "BEEF-vdW": 4.74}, "tilt_of_each_tail_degrees": [56], "thickness_Å": 5.6, "each_molecule's_bonds_to_the_face_Å": ["O–Cu 2.04, O–Cu 2.07, O–Cu 2.12"], "packings_relaxed_with_the_potential": 74, "DFT's_other_packings_above_it_eV_per_molecule": [0.0, 0.12]}], "between_the_densities": {"molecules_per_nm²_with_the_lowest_energy_per_molecule": {"rev-vdW-DF2": 3.94, "r²SCAN+rVV10": 3.16, "optB88-vdW": 3.94, "BEEF-vdW": 3.94}, "one_density_is_within_0.05_eV_of_the_lowest_in_every_method": true, "energy_of_each_added_molecule_eV": {"from 2.63 to 3.16 per nm²": {"rev-vdW-DF2": -1.5, "r²SCAN+rVV10": -1.8, "optB88-vdW": -1.9, "BEEF-vdW": -1.2}, "from 3.16 to 3.94 per nm²": {"rev-vdW-DF2": -1.5, "r²SCAN+rVV10": -1.7, "optB88-vdW": -1.8, "BEEF-vdW": -1.5}}, "note": "An added molecule's energy is a small difference between two layers, which magnifies their errors several times."}, "structure_of_one_layer": {"molecules_per_nm²": 3.94, "cell_Å": [[-7.552, 5.035, 0.0], [-2.518, -5.035, 0.0], [0.0, 0.0, 30.0]], "atoms_Å": ["Cu -6.29 1.26 1.00 held", "Cu -5.04 2.52 2.78 held", "Cu -6.27 -1.25 4.60", "Cu -5.08 0.01 6.53", "Cu -6.29 3.78 1.00 held", "Cu -7.55 0.00 2.78 held", "Cu -6.30 1.25 4.63", "Cu -5.04 2.53 6.35", "Cu -3.78 -1.26 1.00 held", "Cu -2.52 0.00 2.78 held", "Cu -3.77 -3.77 4.65", "Cu -2.55 -2.49 6.45", "Cu -3.78 1.26 1.00 held", "Cu -5.04 -2.52 2.78 held", "Cu -3.75 -1.25 4.66", "Cu -2.52 0.05 6.48", "Cu -6.29 -1.26 1.00 held", "Cu -5.04 0.00 2.78 held", "Cu -3.78 1.24 4.61", "Cu -5.05 -2.48 6.38", "Cu -1.26 -1.26 1.00 held", "Cu 0.00 0.00 2.78 held", "Cu -8.82 1.27 4.60", "Cu -7.54 2.45 6.47", "Cu -3.78 -3.78 1.00 held", "Cu -2.52 -2.52 2.78 held", "Cu -1.26 -1.23 4.65", "Cu 0.03 -0.03 6.45", "Cu -8.81 1.26 1.00 held", "Cu -7.55 2.52 2.78 held", "Cu -6.33 3.76 4.61", "Cu -7.54 -0.06 6.33", "O -9.56 0.18 8.36", "C -9.13 1.27 8.83", "O -8.95 2.35 8.14", "C -8.82 1.31 10.29", "C -8.60 0.14 11.02", "F -8.52 -1.07 10.42", "C -8.41 0.15 12.40", "F -8.18 -1.00 13.07", "C -8.42 1.36 13.09", "F -8.24 1.38 14.42", "C -8.62 2.55 12.39", "F -8.67 3.72 13.05", "C -8.81 2.52 11.01", "F -9.05 3.70 10.42", "O -2.64 0.52 8.39", "C -3.76 0.63 8.99", "O -4.91 0.44 8.48", "C -3.70 1.01 10.44", "C -2.65 1.80 10.95", "F -1.71 2.33 10.13", "C -2.56 2.12 12.30", "F -1.55 2.90 12.75", "C -3.53 1.67 13.19", "F -3.46 1.99 14.49", "C -4.58 0.89 12.71", "F -5.52 0.42 13.57", "C -4.66 0.58 11.36", "F -5.68 -0.22 10.97"]}, "run_times": ["rev-vdW-DF2 relaxation of a molecule in VASP, with the learned potential PET-MAD-S choosing the steps, 2 runs (15 atoms): 304 to 451 s each on 32 vCPUs (AMD EPYC).", "single points of a molecule in VASP, in rev-vdW-DF2, optB88-vdW, BEEF-vdW (15 atoms): 378 s on 32 vCPUs (AMD EPYC).", "single points of a molecule in VASP, in r²SCAN+rVV10 (15 atoms): 400 s on 32 vCPUs (AMD EPYC).", "rev-vdW-DF2 relaxation of a molecule in VASP, with the learned potential PET-MAD-S choosing the steps (2 atoms): 160 s on 8 vCPUs (AMD EPYC).", "single points of a molecule in VASP, in rev-vdW-DF2, optB88-vdW, BEEF-vdW (2 atoms): 206 s on 8 vCPUs (AMD EPYC).", "single points of a molecule in VASP, in r²SCAN+rVV10 (2 atoms): 183 s on 8 vCPUs (AMD EPYC).", "search over packings with the learned potential PET-MAD-S and D3, 2 runs (60 to 68 atoms): 212 to 282 s each on 32 vCPUs (Intel Xeon).", "rev-vdW-DF2 relaxation in VASP, with the learned potential PET-MAD-S choosing the steps, 6 runs (60 to 68 atoms): 2,827 to 5,341 s each on 32 vCPUs (AMD EPYC, Intel Xeon).", "rev-vdW-DF2 relaxation in VASP, with the learned potential PET-MAD-S choosing the steps, 12 runs (24 to 40 atoms): 678 to 4,495 s each on 16 vCPUs (AMD EPYC, Intel Xeon).", "single points in VASP, in rev-vdW-DF2, optB88-vdW, BEEF-vdW, 4 runs (60 to 68 atoms): 2,244 to 3,046 s each on 32 vCPUs (AMD EPYC).", "single points in VASP, in rev-vdW-DF2, optB88-vdW, BEEF-vdW, 8 runs (24 to 40 atoms): 1,392 to 3,294 s each on 16 vCPUs (AMD EPYC, Intel Xeon).", "single points in VASP, in r²SCAN+rVV10, 6 runs (24 to 68 atoms): 1,145 to 4,010 s each on 32 vCPUs (AMD EPYC, Intel Xeon).", "single points in VASP, in rev-vdW-DF2, with spin, 2 runs (60 to 68 atoms): 707 to 957 s each on 32 vCPUs (AMD EPYC).", "search over packings with the learned potential PET-MAD-S and D3 (38 atoms): 266 s on 16 vCPUs (AMD EPYC).", "single points in VASP, in rev-vdW-DF2, with spin (38 atoms): 677 s on 16 vCPUs (Intel Xeon)."]}